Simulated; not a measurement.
{"property": "how strain changes a point defect's energies", "host": "β-Si3N4", "formula": "Si3N4", "defect": "Al on a site of Si paired with O on a site of N", "symbol": "Al_Si–O_N", "method": "Plane-wave PAW DFT in our DFT code, in a supercell of 168 sites with one k-point away from Γ, Gaussian smearing of 0.01 eV and no symmetry, at 0 K and without vibrations, dispersion or spin–orbit coupling. Each charge starts from its own lowest site, structure and spin, which a search of many sites, rebonded shapes and random moves had found in r²SCAN and HSE06, without strain and with an older build. HSE06 relaxed the atoms to 0.005 eV/Å without strain, and to 0.01 at each strain of the series. DD-r²SCAN and r²SCAN each moved the atoms again, without strain. Each method has its own lattice and elastic constants, and its cutoff's middle is 510 eV in HSE06, 570 eV in DD-r²SCAN and 570 eV in r²SCAN. DD-r²SCAN is a dielectric-dependent global hybrid on r²SCAN, whose 24.8% of exact exchange is the inverse of r²SCAN's optical permittivity. Each relaxed cell was searched for lower electronic states. A strained one starts from the unstrained structure and magnetic order, so another form may come lower under strain. Dipoles come from the stress less the perfect supercell's, averaged over the defect's own symmetry.", "known_error": "Against measurements, and as a share of their mean size, HSE06 missed the volumes of 12 dopants in Si, Ge, GaAs and diamond by 20% on average, the pressure shifts of 16 levels in Si, Ge, GaAs and InP by 19%, and the traceless dipoles of 6 defects in Si and diamond by 26%, with every clear sign right. Most of those levels' shifts are largely the band's own. No other host was checked, and so no oxide or nitride.", "definitions": "Strain and stress are positive in tension. The conventional cell's a lies along x and its b in the plane of x and y, and tensors are listed as xx, yy, zz, yz, xz and xy. The elastic dipole is minus the formation energy's slope in the strain, with the atoms' chemical potentials fixed. The relaxation volume is that energy's slope in the pressure, where 1 Å³ is 6.24 meV/GPa. It's the crystal's change of volume at a fixed number of sites. An atom's listed neighbours are only its nearest, and may leave out bonds that are over about a tenth longer. Under biaxial strain the crystal is a film on the named plane with a free face, and under uniaxial stress a bar along the named direction with free sides, both by linear elasticity. Slopes are for the printed orientation under each equivalent plane or direction. The series takes at each sign the one that lowers the energy most, as if the defect could turn. The values hold only for the printed form and its copies under the host's symmetry. Any form on an unlike site or along an unlike bond wasn't strained, though it can lie close in energy and have slopes of the other sign.", "notes": ["By the search it can also take the charge -2, at which it wasn't strained."], "host_crystal": {"space_group": "P6_3/m", "a_b_c_Å": {"HSE06": [7.598, 7.598, 2.903], "DD-r²SCAN": [7.566, 7.566, 2.892], "r²SCAN": [7.605, 7.605, 2.906]}, "volume_per_atom_Å3": {"HSE06": 10.36, "DD-r²SCAN": 10.24, "r²SCAN": 10.4}, "bulk_modulus_GPa": {"HSE06": 257, "DD-r²SCAN": 269, "r²SCAN": 254}, "elastic_constants_in_HSE06_GPa": {"C11": 439, "C12": 199, "C13": 116, "C33": 571, "C44": 109, "C66": 120}, "band_gap_eV": {"HSE06": 5.78, "DD-r²SCAN": 7.01, "r²SCAN": 4.99}, "gap_under_pressure_meV_per_GPa": {"HSE06": 13.8, "DD-r²SCAN": 14.1, "r²SCAN": 14.4}}, "states": [{"charge": 0, "net_spin_μB": 0, "structure_in_HSE06": {"point_group_within_0.1_Å": "m", "in_words": "One Al has 3 N at 1.81 Å and 1 O at 1.89 Å, and lies on a site of Si, which in the perfect crystal has 4 neighbours at a mean 1.73 Å. One O has 2 Si at 1.73 Å and 1 Al at 1.89 Å, and lies on a site of N, which in the perfect crystal has 3 neighbours at a mean 1.73 Å.", "nearest_atoms_Å": ["Al 0.13 0.94 0.00", "O -0.13 -0.94 0.00", "Si 1.29 -1.92 0.00", "Si -1.76 -1.54 0.00", "N -1.56 1.58 0.00", "N 0.96 1.38 -1.54", "N 0.96 1.38 1.54"]}, "Bader_charges_and_volumes_in_HSE06": "Al +2.52 e and 3.6 Å³; O -1.73 e and 12.8 Å³; the perfect host's N -2.39 e and 15.7 Å³; the perfect host's Si +3.19 e and 3.2 Å³", "elastic_dipole_eV": {"HSE06": [3.3, 3.2, 6.5, 0.0, 0.0, 1.4], "DD-r²SCAN": [3.4, 3.2, 6.5, 0.0, 0.0, 1.5], "r²SCAN": [3.3, 3.2, 6.3, 0.0, 0.0, 1.4]}, "relaxation_volume_Å3": {"HSE06": 2.7, "DD-r²SCAN": 2.5, "r²SCAN": 2.7}, "slopes_of_the_formation_energy": {"meV_per_%_of_biaxial_strain": {"(0 0 1)": {"HSE06": -39, "DD-r²SCAN": -39, "r²SCAN": -40}}, "meV_per_%_of_strain_under_uniaxial_stress": {"[1 0 0]": {"HSE06": -12, "DD-r²SCAN": -12, "r²SCAN": -12}, "[1 1 0]": {"HSE06": -28, "DD-r²SCAN": -29, "r²SCAN": -28}, "[0 1 0]": {"HSE06": 6, "DD-r²SCAN": 7, "r²SCAN": 6}}}}], "agreement_of_the_methods": "Each of the defect's volumes and slopes has 3 methods. Of the 4 that aren't close to zero, they agree on every sign, and their range is a median 4% of the largest size. With r²SCAN in VASP at 600 eV, on the same lattice, elastic constants and k-points, the relaxation volume of the charge 0 is 2.7 Å³ against 2.7, which differs by 0% of the host's volume per atom. Its dipole's components change by up to 0.1 eV and its principal values by 0.1, of at most 6.3.", "series_in_HSE06": {"hydrostatic_pressure": {"volume_change_%": [-1.5, 0.0, 1.5], "pressure_GPa": [3.96, 0.0, -3.74], "band_gap_eV": [5.837, 5.784, 5.731], "charge_0": {"change_in_formation_energy_meV": [63, 0, -65], "mean_distance_from_Al_to_its_3_nearest_N_Å": [1.798, 1.807, 1.816], "mean_distance_from_O_to_its_2_nearest_Si_Å": [1.722, 1.731, 1.74]}}, "biaxial_strain_on_(0 0 1)": {"strain_%": [-2.0, -1.0, 0.0, 1.0, 2.0], "stress_GPa": [-12.24, -6.02, 0.0, 5.8, 11.34], "volume_change_per_unit_strain": 1.59, "band_gap_eV": [5.433, 5.61, 5.784, 5.918, 5.763], "charge_0": {"change_in_formation_energy_meV": [55, 33, 0, -44, -99], "mean_distance_from_Al_to_its_3_nearest_N_Å": [1.792, 1.8, 1.807, 1.815, 1.822], "mean_distance_from_O_to_its_2_nearest_Si_Å": [1.705, 1.718, 1.731, 1.745, 1.758]}}, "uniaxial_stress_along_[1 0 0]_unless_another_is_named": {"strain_%": [-1.0, 0.0, 1.0], "stress_GPa": [-3.38, 0.0, 3.43], "volume_change_per_unit_strain": 0.46, "band_gap_eV": [5.732, 5.784, 5.831], "charge_0": {"direction": ["[0 1 0]", null, "[1 1 0]"], "change_in_formation_energy_meV": [-9, 0, -30], "mean_distance_from_Al_to_its_3_nearest_N_Å": [1.807, 1.807, 1.81], "mean_distance_from_O_to_its_2_nearest_Si_Å": [1.728, 1.731, 1.734]}}}, "run_times": ["HSE06 relaxation and search for lower states of the perfect supercell, in our DFT code (168 atoms): 25 s on one H200.", "HSE06 relaxation and search for lower states, in our DFT code (168 atoms): 29 s on one H100.", "HSE06 relaxations and searches for lower states under strain of the perfect supercell, in our DFT code, 3 runs (168 atoms): 36 to 72 s each on one H200.", "HSE06 relaxations and searches for lower states under strain of the perfect supercell, in our DFT code (168 atoms): 38 s on one H100.", "HSE06 relaxations and searches for lower states under strain, in our DFT code (168 atoms): 153 s on one H100.", "DD-r²SCAN relaxation and search for lower states of the perfect supercell, in our DFT code (168 atoms): 33 s on one H100.", "DD-r²SCAN relaxation and search for lower states, in our DFT code (168 atoms): 31 s on one H100.", "r²SCAN relaxation and search for lower states of the perfect supercell, in our DFT code (168 atoms): 95 s on 8 vCPUs (AMD EPYC).", "r²SCAN relaxation and search for lower states, in our DFT code (168 atoms): 116 s on 8 vCPUs (Intel Xeon)."]}